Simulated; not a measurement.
{"reaction": "Ru(EtCp)(dmpd) + HCl → Ru(dmpd)Cl + EtCpH", "what": "Protolysis in the gas: the Cl of HCl takes the place of EtCp on Ru, and that leaves with its H.", "abbreviations": {"dmpd": "2,4-dimethylpentadienyl, C7H11", "EtCpH": "1-ethylcyclopentadiene, C7H10", "EtCp": "ethylcyclopentadienyl, C7H9"}, "about": "One reaction of two uncharged molecules in the gas. The first is a precursor for atomic layer or chemical vapour deposition, a fragment of one or the product of its earlier exchanges, and the other a co-reactant, etchant, by-product or radical that it may meet. Such reactions run where doses overlap, and are only analogues of those on a surface. The reaction was listed by rule, so the same pair may react faster in another way, and its molecules may never have been made. Each is taken as a monomer, though some, such as BH3 and many of Al's, dimerise. Formulas show which atoms are joined, and no multiple bonds.", "method": {"program": "PySCF 2.15.1, in Gaussian basis sets with density fitting. Elements beyond Kr have scalar-relativistic core potentials, and lighter ones no relativity.", "search": "The learned potential OrbMol-v2 searched each molecule's shapes, conformers and spins. It sought the path from random guesses with the bonds half made, and by drawing the free molecules together, and followed each saddle down on both sides. Isomers of one complex are taken to interconvert freely.", "structures": "The lowest few forms of each molecule and the lowest path's saddles were relaxed in ωB97X-D3(BJ), in def2-TZVP with def2-SVP on C and H. So were that path's intermediates, and the reactants' complex and the deepest one where the potential binds them by over 34 kJ/mol, in one whole spin. That functional also gave the harmonic vibrations (by finite differences), the dipoles, the Mayer bond orders and the Hirshfeld charges, whose free atoms are spherical, spin-restricted Hartree–Fock ones.", "energies": "Single points on those structures in def2-TZVPD, with no counterpoise correction. ωB97M-V is the main method, and each molecule has the spin that is lowest in it. Open shells are unrestricted, and so is a singlet saddle, pair's complex or molecule with a partly filled d shell, where ωB97X-D3(BJ) finds that lower. Those states were tested for stability only in that functional, from which the others start. The d⁰ molecules of Cr, Ru and Os were tested too, unless a doubt says otherwise, but are taken as open shells only where all four functionals prefer that by 8 kJ/mol or more, since exact exchange favours it. Other singlet molecules are restricted and untested. r²SCAN has no exact exchange, and usually puts barriers too low. Spin–orbit coupling is left out, but for the levels of free O, OH and halogen atoms, which are from separate first-order PBE0 runs in our DFT code.", "thermal_terms": "Ideal gases at 1 bar, of rigid rotors with unscaled harmonic vibrations, each in one conformer. The entropy of modes under about 100 cm⁻¹ is damped by Grimme's formula. All the methods share these terms.", "rates": "Transition-state theory from the free reactants over each saddle, with Eckart's tunnelling. That is in series with their meeting, as hard spheres 5 Å across, and with the products' parting, by detailed balance with such a meeting (or for a single product, with its falling apart at kT/h). They're forward rates, in the limit of high pressure, with any complex in a steady state. An error of 10 kJ/mol changes one eightfold at 300 °C. The shared entropies' error can be tenfold too, and isn't in the spread."}, "known_errors": ["Against measurements on small molecules, ωB97M-V missed three of our five marks. Its reaction enthalpies are off by 7 kJ/mol on average (8%) in 27 cases with no transition metal, which passed, and by 20 (24%) in 14 with one, which missed. Its 16 rates of abstraction are off threefold on average, which passed. Its 12 other rates are off twentyfold, and their changes between like cases by 106%, which missed. The worst are its only two of transition metals: Ti(NMe2)4 with NH3 is ten million times too slow, for no known reason, and Fe(CO)4 with H2, which changes spin, 20,000 times too fast. Its 20 activation energies are off by 7 kJ/mol (42%), which missed. In that order CCSD(T), which lacks that Ti case, is off by 6%, 16%, elevenfold, eightfold and 21%. Four more cases have no calculated rate. Nearly all the rates are of silanes and germanes, and none is of Mo, W, Ru, Rh or Ir, nor of an exchange between centres, a silylation, an addition to an oxo or a transfer of O.", "In 47 random cases with a rate, most of them small, a separate search from other random starts gave one over ten times higher in 1 (2%), by 300,000 times, and over ten times lower in 2.", "DFT refines only the potential's lowest saddle for a stage, unless that fails. "], "molecules": {"Ru(EtCp)(dmpd)": {"spin": "singlet", "reacting_bonds": ["Ru–C 2.18 Å, order 0.47; summed over that group's 5 donor atoms, 2.23"], "charges_e": ["Ru +0.34"], "dipole_D": 1.03, "symmetry_number": 1}, "HCl": {"spin": "singlet", "reacting_bonds": ["H–Cl 1.28 Å, order 0.99"], "dipole_D": 1.26, "symmetry_number": 1}, "Ru(dmpd)Cl": {"spin": "singlet", "reacting_bonds": ["Ru–Cl 2.25 Å, order 0.87"], "charges_e": ["Ru +0.37"], "dipole_D": 5.03, "symmetry_number": 1}, "EtCpH": {"spin": "singlet", "reacting_bonds": ["H–C 1.11 Å, order 0.92"], "dipole_D": 0.76, "symmetry_number": 1}}, "reaction_enthalpy_at_298_K_kJ_mol": {"ωB97M-V": 155.9, "PW6B95-D3(BJ)": 147.3, "PBE0-D3(BJ)": 143.9, "r²SCAN-D4": 133.2, "range": "22.7 kJ/mol, 16% of their mean size", "signs": "agree"}, "of_which_zero_point_kJ_mol": 6.5, "reaction_entropy_at_298_K_J_mol_K": 63.0, "ωB97M-V_reaction_free_energy_at_1_bar_kJ_mol": {"100 °C": 132.4, "200 °C": 126.4, "300 °C": 120.7, "400 °C": 115.2}, "paths": [{"whole_spin": "singlet", "tries": 208, "path": "The lowest found. A lower one may exist.", "stages": [{"imaginary_mode_cm-1": "237i", "enthalpy_over_the_free_reactants_at_298_K_kJ_mol": {"ωB97M-V": 114.9, "PW6B95-D3(BJ)": 103.7, "PBE0-D3(BJ)": 100.2, "r²SCAN-D4": 86.9, "range": "28.0 kJ/mol, 28% of their mean size", "signs": "agree"}, "of_which_zero_point_kJ_mol": 9.9, "entropy_at_298_K_J_mol_K": -151.2, "parting": ["Ru–C 2.17 Å, order 0.55; summed over that group's 5 donor atoms, 1.88", "H–Cl 2.16 Å, order 0.16"], "forming": ["Ru–Cl 3.40 Å, order 0.16", "H–C 1.15 Å, order 0.76"], "charge_on_the_first_reactants_atoms_e": 0.5, "structure_Å": "Ru 0.00 0.00 0.00; C -0.55 1.67 -1.20; H -1.32 1.52 -1.96; H 0.34 2.18 -1.58; C -1.03 1.86 0.12; C -2.51 1.93 0.41; H -2.82 2.98 0.53; H -2.76 1.38 1.33; H -3.09 1.50 -0.43; C -0.15 1.79 1.27; H -0.66 1.80 2.24; C 1.17 1.30 1.28; C 1.82 1.02 0.02; H 1.91 1.80 -0.74; H 2.74 0.42 0.11; C 1.78 0.94 2.62; H 2.59 0.21 2.49; H 1.01 0.52 3.28; H 2.21 1.84 3.09; C 2.34 -2.90 1.96; H 2.79 -3.58 1.21; H 2.62 -3.27 2.95; H 2.81 -1.91 1.83; C 0.83 -2.82 1.82; H 0.37 -2.20 2.60; H 0.38 -3.82 1.95; C 0.35 -2.29 0.50; C 1.12 -1.89 -0.59; H 2.20 -1.91 -0.64; C 0.25 -1.40 -1.64; H 0.58 -1.07 -2.63; C -1.07 -1.47 -1.18; H -1.95 -1.21 -1.76; C -1.10 -2.12 0.17; H -1.74 -3.01 0.30; Cl -1.59 -0.53 2.95; H -1.52 -1.42 0.98"}], "lowest_complexes_found": [{"what": "the reactants' complex", "enthalpy_over_the_free_reactants_at_298_K_kJ_mol": {"ωB97M-V": -32.0, "PW6B95-D3(BJ)": -32.8, "PBE0-D3(BJ)": -34.5, "r²SCAN-D4": -34.1, "range": "2.5 kJ/mol, 7% of their mean size", "signs": "agree"}, "entropy_at_298_K_J_mol_K": -138.6, "parting": ["Ru–C 2.18 Å, order 0.48; summed over that group's 5 donor atoms, 2.24", "H–Cl 1.31 Å, order 0.86"], "forming": ["Ru–Cl 3.83 Å, order 0.04", "H–C 2.61 Å, order 0.02"], "charge_on_the_first_reactants_atoms_e": 0.07}]}], "rates": {"°C": [100, 200, 300, 400], "log10_rate_constant_cm3_per_molecule_and_s": {"ωB97M-V": [-30.4, -26.9, -24.6, -22.9], "PW6B95-D3(BJ)": [-28.9, -25.7, -23.6, -22.1], "PBE0-D3(BJ)": [-28.4, -25.3, -23.2, -21.8], "r²SCAN-D4": [-26.5, -23.8, -22.0, -20.8], "range": [3.9, 3.1, 2.6, 2.1]}, "ωB97M-V_log10_chance_per_collision": [-21.0, -17.5, -15.3, -13.6], "ωB97M-V_limited_at_300_°C_by": "a saddle", "ωB97M-V_tunnelling_factor_at_the_highest_saddle": [1.0, 1.0, 1.0, 1.0]}, "run_times": ["search over shapes, conformers and spins, with the learned potential OrbMol-v2 (35 atoms): 311 s on 16 vCPUs (AMD EPYC).", "ωB97X-D3(BJ) relaxations and vibrations, and single points in four functionals, in PySCF (35 atoms): 7,988 s on 16 vCPUs (AMD EPYC).", "search over shapes, conformers and spins, with the learned potential OrbMol-v2, 3 runs (2 to 20 atoms): 10 to 126 s each on 4 vCPUs (AMD EPYC).", "ωB97X-D3(BJ) relaxations and vibrations, and single points in four functionals, in PySCF, 2 runs (2 to 17 atoms): 8 to 633 s each on 4 vCPUs (AMD EPYC).", "ωB97X-D3(BJ) relaxations and vibrations, and single points in four functionals, in PySCF (20 atoms): 3,790 s on 8 vCPUs (AMD EPYC).", "search for a reaction's path, with the learned potential OrbMol-v2, 2 runs (37 atoms): 2,790 to 3,141 s each on 16 vCPUs (AMD EPYC).", "ωB97X-D3(BJ) saddle search and vibrations, and single points in four functionals, in PySCF (37 atoms): 9,826 s on 16 vCPUs (AMD EPYC).", "ωB97X-D3(BJ) relaxation of a complex, its vibrations, and single points in four functionals, in PySCF (37 atoms): 9,056 s on 16 vCPUs (AMD EPYC)."]}